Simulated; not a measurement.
{"formula": "K3NaP2O7", "space_group": "C222_1", "property": "Bader charges", "method": {"name": "r²SCAN, with Bader's analysis of the density", "program": "our DFT code", "known_error": "In our tests on over 100 crystals, our DFT code's and VASP's mean charges of an element differed by 0.01 e in the median, and by about 0.3 e at most, in perchlorates, where our DFT code's match a calculation with all the electrons."}, "notes": ["A Bader charge is not an oxidation state: in a salt it's usually smaller, and in an alloy it also counts how the atoms share the space.", "Our own script averages the atoms' charges, and gives any maximum of the density on a bond between two like atoms of a non-metal or metalloid to those atoms.", "The remaining notes are on the crystal's structure and ground state.", "The gap in r²SCAN is typically 20 to 30% too narrow, by our tests."], "structure": {"cell": {"a": 6.062, "b": 9.884, "c": 13.491}, "sites": [["K", "4a", 0.1169, 0, 0], ["K", "8c", 0.1002, 0.3442, 0.1144], ["Na", "4b", 0, 0.9956, 0.25], ["P", "8c", 0.1099, 0.3154, 0.8507], ["O", "4b", 0, 0.6189, 0.25], ["O", "8c", 0.0681, 0.3269, 0.5706], ["O", "8c", 0.1789, 0.1709, 0.8275], ["O", "8c", 0.1919, 0.0938, 0.3715]], "relaxed_in": "r²SCAN", "starting_structure": "a guess, made by putting other elements into another crystal's structure, and relaxing or resizing it with learned potentials"}, "values": {"mean_charges_e": {"K": 0.87, "Na": 0.88, "P": 3.84, "O": -1.6}, "mean_basin_volumes_Å3": {"K": 20.1, "Na": 8.9, "P": 2.9, "O": 18.1}}, "ground_state": {"method": "r²SCAN", "program": "our DFT code", "energy_above_hull_meV_per_atom": 0, "magnetic_order": "none"}, "run_times": {"this_property": ["Our DFT code, r²SCAN single point with Bader charges (26 atoms, 96 k-points): 26 s on 16 vCPUs (Intel Xeon)."]}}